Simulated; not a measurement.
{"series": "Wet etching by water, helped by HF, with 3 further water molecules: Si–OH, with OH or OSiH₃ on the centre", "what_changes": "the number of OSiH₃ groups on the centre", "about": "These values are gathered from the members' own records, and the series may have further members that aren't given here. A pair of members is compared in the methods that have both. The methods disagree on it if two put it in opposite orders, each by more than any stated margin, and it's otherwise too close to tell if one is within that margin. Signs are counted likewise. A percentage is null where the mean size is within the margin. Agreement between methods doesn't show that they're right.", "quantities": [{"quantity": "the free-energy barrier at 25 °C, in kJ/mol, as the largest rise from the separate reactants, their complex or an intermediate", "methods_and_checks": ["Each cluster is a free molecule, whose name gives the bond that breaks after a dash, or as atoms 1 and 2 of its SMILES, and one step's rate isn't a film's etch rate. The functionals' values are def2-TZVPD single points by PySCF 2.15.1, in SMD water unless another continuum is named, on B3LYP-D4's structures, which a learned potential proposed, and with B3LYP-D4's vibrations. Any CCSD(T) is Psi4 1.11's DLPNO, with MP2's correction to the basis limit and ωB97M-V's solvation. The separate reactants are the cluster alone, and the etchant with its waters, each at 1 mol/L but for water, which is pure. Every method's barrier is along the path whose top is the lowest found by ωB97M-V, though it may start from a minimum beside that path, and every method's highest free energy is on that same path, which needn't be the lowest by the other methods. These calculations missed their check against measurements. ωB97M-V's barriers are 13 kJ/mol (17%) off on average for molecules in water, and order 49 of 53 clearly different pairs rightly, but its differences are about as far off as the measured ones are large. Against films' etch rates it's 27 kJ/mol (30%) off for Si, Ge and their compounds, and 44 (54%) too low for metals' oxides. It orders only 24 of 35 clear pairs of films rightly, and wrongly makes nitride faster than silica in dilute HF, and Ge slower than Si in H₂O₂.", "Water's own path also runs in such a bath, so a barrier above water's doesn't mean that this etchant slows the step."], "members": [{"member": "Si(OH)₃–OH", "note": "Associative.", "ωB97M-V": 83.1, "PBE0-D3(BJ)": 78.5, "r²SCAN-D4": 71.3, "LC-ωPBE-D3(BJ)": 81.9, "CCSD(T)": 88.5, "ωB97M-V in C-PCM": 85.7}, {"member": "Si(OSiH₃)₃–OH", "note": "Associative.", "ωB97M-V": 84.0, "PBE0-D3(BJ)": 82.7, "r²SCAN-D4": 71.5, "LC-ωPBE-D3(BJ)": 82.9, "ωB97M-V in C-PCM": 89.6}], "agreement": {"margin": 4.0, "all methods": {"on_each_member's_sign": {"agree": 2, "disagree": 0}, "on_each_pair's_order": {"agree": 0, "disagree": 0, "too_close_to_tell": 1}}, "PBE0-D3(BJ) against ωB97M-V": {"on_each_member's_sign": {"agree": 2, "disagree": 0}, "on_each_pair's_order": {"agree": 0, "disagree": 0, "too_close_to_tell": 1}, "mean_difference": -2.95, "mean_absolute_difference_as_percent_of_the_mean_size": 3.5, "mean_absolute_difference_in_changes_between_members_as_percent_of_their_mean_size": null}, "r²SCAN-D4 against ωB97M-V": {"on_each_member's_sign": {"agree": 2, "disagree": 0}, "on_each_pair's_order": {"agree": 0, "disagree": 0, "too_close_to_tell": 1}, "mean_difference": -12.1, "mean_absolute_difference_as_percent_of_the_mean_size": 14.5, "mean_absolute_difference_in_changes_between_members_as_percent_of_their_mean_size": null}, "LC-ωPBE-D3(BJ) against ωB97M-V": {"on_each_member's_sign": {"agree": 2, "disagree": 0}, "on_each_pair's_order": {"agree": 0, "disagree": 0, "too_close_to_tell": 1}, "mean_difference": -1.15, "mean_absolute_difference_as_percent_of_the_mean_size": 1.4, "mean_absolute_difference_in_changes_between_members_as_percent_of_their_mean_size": null}, "ωB97M-V in C-PCM against ωB97M-V": {"on_each_member's_sign": {"agree": 2, "disagree": 0}, "on_each_pair's_order": {"agree": 0, "disagree": 0, "too_close_to_tell": 1}, "mean_difference": 4.1, "mean_absolute_difference_as_percent_of_the_mean_size": 4.9, "mean_absolute_difference_in_changes_between_members_as_percent_of_their_mean_size": null}}}, {"quantity": "the path's highest free energy above the separate reactants at 25 °C, in kJ/mol", "methods_and_checks": ["Each cluster is a free molecule, whose name gives the bond that breaks after a dash, or as atoms 1 and 2 of its SMILES, and one step's rate isn't a film's etch rate. The functionals' values are def2-TZVPD single points by PySCF 2.15.1, in SMD water unless another continuum is named, on B3LYP-D4's structures, which a learned potential proposed, and with B3LYP-D4's vibrations. Any CCSD(T) is Psi4 1.11's DLPNO, with MP2's correction to the basis limit and ωB97M-V's solvation. The separate reactants are the cluster alone, and the etchant with its waters, each at 1 mol/L but for water, which is pure. Every method's barrier is along the path whose top is the lowest found by ωB97M-V, though it may start from a minimum beside that path, and every method's highest free energy is on that same path, which needn't be the lowest by the other methods. These calculations missed their check against measurements. ωB97M-V's barriers are 13 kJ/mol (17%) off on average for molecules in water, and order 49 of 53 clearly different pairs rightly, but its differences are about as far off as the measured ones are large. Against films' etch rates it's 27 kJ/mol (30%) off for Si, Ge and their compounds, and 44 (54%) too low for metals' oxides. It orders only 24 of 35 clear pairs of films rightly, and wrongly makes nitride faster than silica in dilute HF, and Ge slower than Si in H₂O₂.", "Water's own path also runs in such a bath, so a barrier above water's doesn't mean that this etchant slows the step."], "members": [{"member": "Si(OH)₃–OH", "ωB97M-V": 83.1, "PBE0-D3(BJ)": 78.5, "r²SCAN-D4": 71.3, "LC-ωPBE-D3(BJ)": 81.9, "CCSD(T)": 88.5, "ωB97M-V in C-PCM": 85.7}, {"member": "Si(OSiH₃)₃–OH", "ωB97M-V": 84.0, "PBE0-D3(BJ)": 82.7, "r²SCAN-D4": 71.5, "LC-ωPBE-D3(BJ)": 82.9, "ωB97M-V in C-PCM": 89.6}], "agreement": {"margin": 4.0, "all methods": {"on_each_member's_sign": {"agree": 2, "disagree": 0}, "on_each_pair's_order": {"agree": 0, "disagree": 0, "too_close_to_tell": 1}}, "PBE0-D3(BJ) against ωB97M-V": {"on_each_member's_sign": {"agree": 2, "disagree": 0}, "on_each_pair's_order": {"agree": 0, "disagree": 0, "too_close_to_tell": 1}, "mean_difference": -2.95, "mean_absolute_difference_as_percent_of_the_mean_size": 3.5, "mean_absolute_difference_in_changes_between_members_as_percent_of_their_mean_size": null}, "r²SCAN-D4 against ωB97M-V": {"on_each_member's_sign": {"agree": 2, "disagree": 0}, "on_each_pair's_order": {"agree": 0, "disagree": 0, "too_close_to_tell": 1}, "mean_difference": -12.1, "mean_absolute_difference_as_percent_of_the_mean_size": 14.5, "mean_absolute_difference_in_changes_between_members_as_percent_of_their_mean_size": null}, "LC-ωPBE-D3(BJ) against ωB97M-V": {"on_each_member's_sign": {"agree": 2, "disagree": 0}, "on_each_pair's_order": {"agree": 0, "disagree": 0, "too_close_to_tell": 1}, "mean_difference": -1.15, "mean_absolute_difference_as_percent_of_the_mean_size": 1.4, "mean_absolute_difference_in_changes_between_members_as_percent_of_their_mean_size": null}, "ωB97M-V in C-PCM against ωB97M-V": {"on_each_member's_sign": {"agree": 2, "disagree": 0}, "on_each_pair's_order": {"agree": 0, "disagree": 0, "too_close_to_tell": 1}, "mean_difference": 4.1, "mean_absolute_difference_as_percent_of_the_mean_size": 4.9, "mean_absolute_difference_in_changes_between_members_as_percent_of_their_mean_size": null}}}]}